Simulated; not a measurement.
{"material": "P-3m1 Bi₄GeTe₇(0001) on P4₂/nmc ZrO₂(101)", "family": "junctions of semiconductors and insulators", "design": {"substrate": "ZrO2 P4_2/nmc", "film": "Bi4GeTe7", "fit": 1}, "method": "Our DFT code. r²SCAN+rVV10 with PAW at 480 eV and a dipole correction, on two stoichiometric slabs that meet at one interface, in vacuum. A metal's slab is about 12 Å thick, and another's about 18 to 22 Å, or less in the densest crystals. The learned potential PET-MAD, with D3, thins the strained film, relaxes each slab's far face, and searches the placings of a few stored endings. It moves a magnetic metal, and some other magnets, only as a whole, and those thin as a usual metal does. For up to three pairs of endings, DFT then relaxes up to 6 Å on each side of the interface, with the rest of the film rigid, and the same atoms of each slab alone. The values are those of the pair with the highest work of separation less the cost of its two cuts, which is the potential's less what the bare slabs gain in DFT. Band edges are the unstrained bulk crystals' in HSE06, plus spin–orbit shifts from r²SCAN in VASP where an element is as heavy as Cu (in a magnet, only with Se, Br, Te or I). They are lined up by the atoms' potentials in each slab's middle, and followed to the interface along any field there. Where a metal's carriers enter r²SCAN's own bands, they are read just behind the relaxed atoms. The crystals were relaxed once beforehand in VASP's r²SCAN+rVV10, and PET-MAD ranked their faces.", "check_against_measurements": {"summary": "The valence offsets were compared with published measurements on 103 pairs, whatever face was measured, and the conduction offsets on 40, many of them derived from measured gaps. They were 0.91 and 0.93 eV off (root mean square). Half of the valence offsets were within 0.38 eV, but 19 missed by over 1 eV, and the worst by 3.9 eV. Sorted afterwards, those with a face that is said to be made neutral by a partly filled plane, or with a warning of a field, did no better than predicting no change, and those with a gap of over 6 eV were about 1.2 eV off. The work and the dipole are unchecked. About a fifth of the library was added after this comparison: most of its magnets, ordered alloys and semimetals, every crystal of over 24 atoms, and those with Pr, Nd or a noble gas.", "properties": {"valence offset": {"bar": "missed, with a mean error in a change of 0.92 eV, against a bar of 0.35 and 1.76 for predicting no change", "least_change_taken_as_resolved": "0.95 eV"}, "conduction offset": {"bar": "missed, with a mean error in a change of 0.70 eV, against a bar of 0.35 and 1.42 for predicting no change", "least_change_taken_as_resolved": "0.95 eV"}}}, "no_result": "The band edges of bulk Bi₄GeTe₇ couldn't be calculated, so no DFT was run on the interface. The electrons did not reach self-consistency.", "run_times": ["structure search with the learned potential PET-MAD and D3 (120 atoms): 301 s on 16 vCPUs (AMD EPYC).", "r²SCAN+rVV10 potentials and edges of a bulk crystal in our DFT code, 2 runs (6 to 12 atoms): 4 to 7 s each on 16 vCPUs (AMD EPYC).", "HSE06 band edges of a bulk crystal in our DFT code, 2 runs (6 to 12 atoms): 6 to 29 s each on 16 vCPUs (AMD EPYC)."]}